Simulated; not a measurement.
{"material": "R3m InGaZnO₄(11-20) on R-3m Ca₂AsI(0001)", "family": "junctions of semiconductors and insulators", "design": {"substrate": "Ca2AsI", "film": "InGaZnO4", "fit": 1}, "method": "One abrupt interface between two stoichiometric slabs in vacuum, at 0 K, with the film strained to the substrate. Indices are on the axes of each space group's standard setting. Each crystal was relaxed beforehand in r²SCAN+rVV10 in VASP. The learned potential PET-MAD ranked its faces and endings, and with D3 chose the arrangement, and but for magnetic metals and some other magnets set the film's thinning and inner displacements and each slab's far face, which DFT holds as they are. r²SCAN+rVV10 in our DFT code (PAW, 480 eV, dipole correction) relaxed up to 6 Å on each side of the interface, and the same atoms of each slab alone, for up to three pairs of endings. The values are those of the pair with the highest work of separation less the cost of its two cuts, which is the potential's less what the bare slabs gain in DFT. Band edges are those of the unstrained bulk crystals in HSE06, plus any spin–orbit shift from r²SCAN in VASP, lined up by the atoms' potentials in each slab's middle, and followed to the interface along any field there.", "check_against_measurements": {"summary": "The valence offsets were compared with published measurements on 103 pairs, whatever face was measured, and the conduction offsets on 40, many of them derived from measured gaps. They were 0.91 and 0.93 eV off (root mean square). Half of the valence offsets were within 0.38 eV, but 19 missed by over 1 eV, and the worst by 3.9 eV. Sorted afterwards, those with a face that is said to be made neutral by a partly filled plane, or with a warning of a field, did no better than predicting no change, and those with a gap of over 6 eV were about 1.2 eV off. The work and the dipole are unchecked. About a fifth of the library was added after this comparison: most of its magnets, ordered alloys and semimetals, every crystal of over 24 atoms, and those with Pr, Nd or a noble gas.", "properties": {"valence offset": {"bar": "missed, with a mean error in a change of 0.92 eV, against a bar of 0.35 and 1.76 for predicting no change", "least_change_taken_as_resolved": "0.95 eV"}, "conduction offset": {"bar": "missed, with a mean error in a change of 0.70 eV, against a bar of 0.35 and 1.42 for predicting no change", "least_change_taken_as_resolved": "0.95 eV"}}}, "known_limit": "Our DFT code often warns that a k-mesh, which is shifted off Γ, lacks the crystal's symmetry. For 107 bulk crystals with that warning, the HSE06 gaps were within 0.1 eV of VASP's. Its effect on the slabs is untested.", "warnings": ["InGaZnO₄ is a small ordered cell, which stands for a crystal whose mixed atoms are usually disordered. Its gap and band edges may differ from a random one's by a few tenths of an eV.", "Nothing tests how far the two crystals would react in time, or whether this interface could be grown. Other faces, endings or oxygen contents can give very different values."], "caution": "Some of these results are doubtful; see the notes after them.", "substrate": {"formula": "Ca2AsI", "space_group": "R-3m", "lattice_lengths_A": [4.372, 4.372, 22.211], "face": "(0001)", "cells_in_the_ending": 2, "outer_planes_before_relaxing": "I, Ca₂ at 2.3 Å", "on_the_relaxed_bare_face": "each element's outermost atom lies at a depth of 0.0 Å for I, 2.0 Å for Ca and 3.4 Å for As", "hse06_gap_eV": 2.1, "r2scan_rvv10_gap_without_spin_orbit_coupling_eV": 1.8, "spin_orbit_coupling_included": true, "bare_ionisation_energy_eV": 5.05, "bare_electron_affinity_eV": 2.95}, "film": {"formula": "InGaZnO4", "space_group": "R3m", "lattice_lengths_A": [3.31, 3.31, 25.721], "face": "(11-20)", "cells_in_the_ending": 1, "outer_planes_before_relaxing": "InGaZnO₄, InGaZnO₄ at 1.7 Å", "on_the_relaxed_bare_face": "each element's outermost atom lies at a depth of 0.0 Å for O, 0.3 Å for In, 0.3 Å for Ga and 0.4 Å for Zn", "note": "The lattice lengths are the unstrained crystal's, and the bare levels the strained film's.", "hse06_gap_eV": 2.99, "r2scan_rvv10_gap_without_spin_orbit_coupling_eV": 1.71, "spin_orbit_coupling_included": true, "bare_ionisation_energy_eV": 7.17, "bare_electron_affinity_eV": 4.18}, "fit": "2 cells of InGaZnO₄(11-20) on 6 of Ca₂AsI(0001), with [1-10-1] along [1-210], in 99.3 Å² and 226 atoms; the film is strained by +2.2% and −1.1% in the plane and −0.2% along its normal", "values": {"valence_offset_eV": -1.23, "conduction_offset_eV": -0.34, "work_of_separation_J_per_m2": 0.25, "shortest_distance_across_A": 2.95, "interface_dipole_eV": 0.89, "alignment": "staggered (type II), with the lower conduction edge in InGaZnO₄ and the higher valence edge in Ca₂AsI"}, "standard_errors": {}, "definitions": {"valence_offset_eV": "The film's valence edge less the substrate's.", "conduction_offset_eV": "The film's conduction edge less the substrate's.", "work_of_separation_J_per_m2": "The energy to part the interface into two relaxed slabs, with the film still strained.", "shortest_distance_across_A": "The shortest distance between an atom of the substrate and one of the film.", "interface_dipole_eV": "How far joining raises the film's levels against the substrate's, from where a common vacuum level puts them."}, "search": ["the learned potential PET-MAD, with D3's dispersion, relaxed 32 placings, and has a work of separation of 0.23 J/m² for this one", "Ca₂AsI(0001) is made neutral by a partly filled outer plane, and ends, before relaxing and in 2 cells of its face, in I, Ca₂ at 2.3 Å", "InGaZnO₄ ends, before relaxing and in one cell of its face, in InGaZnO₄, InGaZnO₄ at 1.7 Å"], "other_endings": [], "bonding": "shortest distance across 2.95 Å (Zn–I, the film's atom first); contacts within 1.17 times their covalent radii and 0.7 Å of both atoms' shortest: Zn–I 1.0 per nm² at 2.95 Å, In–I 1.0 per nm² at 2.97 Å", "structure": {"cell_A": [[-8.744, 0.0, 0.0], [-2.186, -11.359, 0.0], [0.0, 0.0, 56.0]], "symbols": "I Ca Ca As As Ca Ca I I Ca Ca As As Ca Ca I I Ca Ca As As Ca Ca I I Ca Ca As As Ca Ca I I Ca Ca As As Ca Ca I I Ca Ca As As Ca Ca I I Ca Ca As As Ca Ca I I Ca Ca As As Ca Ca I I Ca Ca As As Ca Ca I Zn In Ga O O O O Zn In Ga O O O O Zn In Ga O O O O Zn In Ga O O O O Zn In Ga O O O O Zn In Ga O O O O Zn In Ga O O O O Zn In Ga O O O O Zn In Ga O O O O Zn In Ga O O O O Zn In Ga O O O O Zn In Ga O O O O Zn In Ga O O O O Zn In Ga O O O O Zn In Ga O O O O Zn In Ga O O O O Zn In Ga O O O O Zn In Ga O O O O Zn In Ga O O O O Zn In Ga O O O O Zn In Ga O O O O Zn In Ga O O O O", "substrate_atoms": 72, "positions_from_the_learned_potential_A": [[-6.69, -6.39, 7.49], [-8.63, -7.51, 9.7], [-4.52, -7.66, 9.5], [-6.56, -8.84, 11.18], [-2.19, -8.84, 10.92], [-8.8, -10.13, 12.45], [-6.51, -6.28, 12.53], [-4.37, -7.57, 14.74], [-8.74, -7.57, 14.74], [-6.56, -8.83, 17.0], [-2.19, -8.83, 17.0], [-6.56, -6.31, 18.44], [-2.19, -6.31, 18.44], [-8.74, -7.57, 19.89], [-10.93, -11.36, 19.89], [-2.19, -8.83, 22.14], [-6.56, -8.83, 22.14], [-6.61, -6.34, 24.36], [-8.7, -10.06, 24.42], [-4.38, -7.57, 25.74], [-8.76, -7.56, 25.93], [-6.5, -8.76, 27.37], [-2.27, -8.88, 27.2], [-6.54, -6.32, 29.35], [-4.5, -10.17, 7.49], [-6.44, -11.3, 9.7], [-0.15, -0.09, 9.5], [-2.19, -1.27, 11.18], [-6.56, -1.27, 10.92], [-4.43, -2.56, 12.45], [-4.32, -10.07, 12.53], [-2.19, -11.36, 14.74], [-6.56, -11.36, 14.74], [-2.19, -1.26, 17.0], [-6.56, -1.26, 17.0], [-4.37, -10.1, 18.44], [-8.74, -10.1, 18.44], [-6.56, -11.36, 19.89], [-6.56, -3.79, 19.89], [-6.56, -1.26, 22.14], [-2.19, -1.26, 22.14], [-4.41, -10.11, 24.37], [-4.31, -2.51, 24.44], [-10.93, -11.35, 25.72], [-6.53, -11.35, 25.92], [-2.04, -1.21, 27.41], [-6.61, -1.31, 27.12], [-4.32, -10.01, 29.23], [-8.87, -2.6, 7.49], [-2.07, -3.73, 9.7], [-6.71, -3.88, 9.5], [-8.75, -5.06, 11.18], [-4.37, -5.05, 10.92], [-2.24, -6.35, 12.45], [-8.69, -2.5, 12.53], [-6.56, -3.79, 14.74], [-2.19, -3.79, 14.74], [-8.74, -5.05, 17.0], [-4.37, -5.05, 17.0], [-8.74, -2.52, 18.44], [-4.37, -2.52, 18.44], [-2.19, -3.79, 19.89], [-4.37, -7.57, 19.89], [-4.37, -5.05, 22.14], [-8.74, -5.05, 22.14], [-8.8, -2.56, 24.38], [-2.16, -6.27, 24.45], [-6.55, -3.8, 25.71], [-2.2, -3.8, 26.0], [-8.61, -4.95, 27.42], [-4.51, -5.13, 27.26], [-8.44, -2.33, 29.3], [-5.86, -5.54, 48.14], [-3.58, -10.42, 48.25], [-9.47, -9.29, 48.23], [-10.12, -11.04, 48.36], [-7.66, -9.49, 48.46], [-2.47, -8.65, 48.51], [-4.08, -6.07, 48.41], [-6.76, -8.63, 46.85], [-3.43, -7.5, 46.86], [-8.84, -6.3, 46.77], [-9.18, -8.16, 46.7], [-6.89, -6.63, 46.88], [-0.92, -0.26, 46.53], [-4.81, -9.15, 46.85], [-6.24, -5.82, 45.1], [-4.06, -10.34, 45.1], [-9.42, -9.12, 45.1], [-9.66, -11.02, 45.11], [-7.44, -9.5, 45.16], [-2.6, -8.72, 45.13], [-4.34, -6.36, 45.13], [-6.77, -8.7, 43.48], [-3.44, -7.51, 43.47], [-8.87, -6.28, 43.48], [-9.22, -8.17, 43.48], [-6.94, -6.7, 43.47], [-0.94, -0.17, 43.47], [-4.85, -9.18, 43.47], [-6.22, -5.86, 41.82], [-3.99, -10.35, 41.82], [-9.42, -9.12, 41.83], [-9.76, -11.01, 41.83], [-7.49, -9.54, 41.82], [-2.58, -8.69, 41.82], [-4.3, -6.34, 41.82], [-6.77, -8.7, 40.17], [-3.44, -7.51, 40.17], [-8.87, -6.28, 40.17], [-9.22, -8.17, 40.18], [-6.94, -6.7, 40.17], [-0.94, -0.17, 40.17], [-4.85, -9.18, 40.17], [-6.22, -5.86, 38.52], [-3.99, -10.35, 38.52], [-9.42, -9.12, 38.52], [-9.76, -11.01, 38.52], [-7.49, -9.54, 38.52], [-2.58, -8.69, 38.52], [-4.3, -6.34, 38.52], [-6.77, -8.7, 36.87], [-3.44, -7.51, 36.87], [-8.87, -6.28, 36.87], [-9.22, -8.17, 36.87], [-6.94, -6.7, 36.87], [-0.94, -0.17, 36.87], [-4.85, -9.18, 36.87], [-6.24, -5.82, 35.23], [-4.06, -10.34, 35.25], [-9.42, -9.11, 35.25], [-9.66, -11.01, 35.24], [-7.43, -9.5, 35.18], [-2.59, -8.72, 35.2], [-4.34, -6.37, 35.21], [-6.76, -8.63, 33.48], [-3.42, -7.5, 33.48], [-8.83, -6.29, 33.57], [-9.14, -8.16, 33.65], [-6.88, -6.63, 33.45], [-0.93, -0.25, 33.81], [-4.81, -9.15, 33.47], [-5.88, -5.58, 32.14], [-3.59, -10.42, 32.09], [-9.47, -9.28, 32.13], [-10.12, -11.03, 31.99], [-7.66, -9.48, 31.83], [-2.44, -8.62, 31.83], [-4.06, -6.07, 31.9], [-6.96, -11.22, 48.14], [-2.49, -4.74, 48.25], [-8.38, -3.61, 48.23], [-9.03, -5.36, 48.36], [-6.56, -3.81, 48.46], [-1.38, -2.97, 48.51], [-2.99, -0.39, 48.41], [-5.67, -2.95, 46.85], [-2.34, -1.82, 46.86], [-7.75, -0.62, 46.77], [-8.08, -2.48, 46.7], [-5.79, -0.95, 46.88], [-2.02, -5.94, 46.53], [-3.72, -3.47, 46.85], [-5.14, -0.14, 45.1], [-2.97, -4.66, 45.1], [-8.33, -3.44, 45.1], [-8.56, -5.34, 45.11], [-6.34, -3.82, 45.16], [-1.5, -3.04, 45.13], [-3.25, -0.68, 45.13], [-5.67, -3.02, 43.48], [-2.35, -1.83, 43.47], [-7.78, -0.6, 43.48], [-8.12, -2.49, 43.48], [-5.85, -1.02, 43.47], [-2.03, -5.85, 43.47], [-3.75, -3.5, 43.47], [-5.13, -0.18, 41.82], [-2.9, -4.67, 41.82], [-8.33, -3.44, 41.83], [-8.67, -5.33, 41.83], [-6.4, -3.86, 41.82], [-1.49, -3.01, 41.82], [-3.21, -0.66, 41.82], [-5.67, -3.02, 40.17], [-2.35, -1.83, 40.17], [-7.78, -0.6, 40.17], [-8.12, -2.49, 40.18], [-5.85, -1.02, 40.17], [-2.03, -5.85, 40.17], [-3.75, -3.5, 40.17], [-5.13, -0.18, 38.52], [-2.9, -4.67, 38.52], [-8.33, -3.44, 38.52], [-8.67, -5.33, 38.52], [-6.4, -3.86, 38.52], [-1.49, -3.01, 38.52], [-3.21, -0.66, 38.52], [-5.67, -3.02, 36.87], [-2.35, -1.83, 36.87], [-7.78, -0.6, 36.87], [-8.12, -2.49, 36.87], [-5.85, -1.02, 36.87], [-2.03, -5.85, 36.87], [-3.75, -3.5, 36.87], [-5.15, -0.14, 35.25], [-2.97, -4.67, 35.26], [-8.33, -3.44, 35.25], [-8.56, -5.34, 35.23], [-6.35, -3.82, 35.2], [-1.51, -3.05, 35.22], [-3.25, -0.67, 35.23], [-5.68, -2.95, 33.5], [-2.36, -1.82, 33.51], [-7.76, -0.62, 33.59], [-8.1, -2.48, 33.64], [-5.81, -0.95, 33.48], [-2.0, -5.95, 33.82], [-3.74, -3.49, 33.53], [-6.98, -11.22, 32.22], [-2.5, -4.74, 32.13], [-8.38, -3.59, 32.09], [-9.03, -5.35, 31.96], [-6.55, -3.81, 31.92], [-1.43, -2.98, 31.89], [-3.02, -0.43, 31.97]], "relaxed_positions_A": [[-6.69, -6.39, 7.49], [-8.63, -7.51, 9.7], [-4.52, -7.66, 9.5], [-6.56, -8.84, 11.18], [-2.19, -8.84, 10.92], [-8.8, -10.13, 12.45], [-6.51, -6.28, 12.53], [-4.37, -7.57, 14.74], [-8.74, -7.57, 14.74], [-6.56, -8.83, 17.0], [-2.19, -8.83, 17.0], [-6.56, -6.31, 18.44], [-2.19, -6.31, 18.44], [-8.74, -7.57, 19.89], [-10.93, -11.36, 19.89], [-2.19, -8.83, 22.14], [-6.56, -8.83, 22.14], [-6.6, -6.33, 24.35], [-8.7, -10.07, 24.41], [-4.38, -7.57, 25.73], [-8.76, -7.56, 25.91], [-6.5, -8.76, 27.31], [-2.27, -8.87, 27.17], [-6.55, -6.34, 29.36], [-4.5, -10.17, 7.49], [-6.44, -11.3, 9.7], [-0.15, -0.09, 9.5], [-2.19, -1.27, 11.18], [-6.56, -1.27, 10.92], [-4.43, -2.56, 12.45], [-4.32, -10.07, 12.53], [-2.19, -11.36, 14.74], [-6.56, -11.36, 14.74], [-2.19, -1.26, 17.0], [-6.56, -1.26, 17.0], [-4.37, -10.1, 18.44], [-8.74, -10.1, 18.44], [-6.56, -11.36, 19.89], [-6.56, -3.79, 19.89], [-6.56, -1.26, 22.14], [-2.19, -1.26, 22.14], [-4.4, -10.11, 24.36], [-4.31, -2.51, 24.43], [-10.92, -11.35, 25.72], [-6.54, -11.36, 25.91], [-2.05, -1.21, 27.36], [-6.61, -1.3, 27.13], [-4.31, -10.0, 29.23], [-8.87, -2.6, 7.49], [-2.07, -3.73, 9.7], [-6.71, -3.88, 9.5], [-8.75, -5.06, 11.18], [-4.37, -5.05, 10.92], [-2.24, -6.35, 12.45], [-8.69, -2.5, 12.53], [-6.56, -3.79, 14.74], [-2.19, -3.79, 14.74], [-8.74, -5.05, 17.0], [-4.37, -5.05, 17.0], [-8.74, -2.52, 18.44], [-4.37, -2.52, 18.44], [-2.19, -3.79, 19.89], [-4.37, -7.57, 19.89], [-4.37, -5.05, 22.14], [-8.74, -5.05, 22.14], [-8.79, -2.56, 24.38], [-2.16, -6.27, 24.44], [-6.55, -3.79, 25.71], [-2.21, -3.8, 25.99], [-8.61, -4.96, 27.37], [-4.51, -5.13, 27.23], [-8.48, -2.35, 29.29], [-5.86, -5.54, 48.15], [-3.58, -10.42, 48.26], [-9.47, -9.29, 48.24], [-10.12, -11.04, 48.37], [-7.65, -9.49, 48.47], [-2.47, -8.65, 48.52], [-4.08, -6.07, 48.41], [-6.76, -8.63, 46.86], [-3.43, -7.5, 46.86], [-8.84, -6.3, 46.77], [-9.18, -8.16, 46.71], [-6.89, -6.63, 46.88], [-0.92, -0.26, 46.54], [-4.81, -9.15, 46.86], [-6.23, -5.82, 45.11], [-4.06, -10.34, 45.1], [-9.42, -9.12, 45.1], [-9.66, -11.01, 45.12], [-7.43, -9.5, 45.17], [-2.59, -8.72, 45.14], [-4.34, -6.36, 45.13], [-6.77, -8.7, 43.48], [-3.44, -7.51, 43.48], [-8.87, -6.28, 43.48], [-9.22, -8.17, 43.48], [-6.94, -6.7, 43.48], [-0.94, -0.17, 43.48], [-4.84, -9.18, 43.48], [-6.22, -5.86, 41.83], [-3.99, -10.35, 41.83], [-9.42, -9.12, 41.83], [-9.76, -11.01, 41.83], [-7.49, -9.54, 41.83], [-2.58, -8.69, 41.83], [-4.3, -6.34, 41.83], [-6.77, -8.7, 40.18], [-3.44, -7.51, 40.18], [-8.87, -6.28, 40.18], [-9.22, -8.17, 40.18], [-6.94, -6.7, 40.18], [-0.94, -0.17, 40.18], [-4.84, -9.18, 40.18], [-6.22, -5.86, 38.53], [-3.99, -10.35, 38.53], [-9.42, -9.12, 38.53], [-9.76, -11.01, 38.53], [-7.49, -9.54, 38.53], [-2.58, -8.69, 38.53], [-4.3, -6.34, 38.53], [-6.77, -8.7, 36.88], [-3.44, -7.51, 36.88], [-8.87, -6.28, 36.88], [-9.22, -8.17, 36.88], [-6.94, -6.7, 36.88], [-0.94, -0.17, 36.88], [-4.84, -9.18, 36.88], [-6.23, -5.82, 35.24], [-4.06, -10.34, 35.25], [-9.42, -9.12, 35.26], [-9.66, -11.01, 35.25], [-7.43, -9.51, 35.19], [-2.59, -8.72, 35.21], [-4.34, -6.37, 35.22], [-6.75, -8.62, 33.49], [-3.43, -7.5, 33.49], [-8.83, -6.29, 33.58], [-9.14, -8.16, 33.66], [-6.88, -6.63, 33.46], [-0.93, -0.24, 33.8], [-4.81, -9.16, 33.47], [-5.89, -5.58, 32.13], [-3.6, -10.42, 32.09], [-9.47, -9.27, 32.14], [-10.1, -11.02, 32.0], [-7.66, -9.48, 31.85], [-2.44, -8.62, 31.86], [-4.06, -6.07, 31.91], [-6.96, -11.22, 48.15], [-2.49, -4.74, 48.26], [-8.38, -3.61, 48.24], [-9.03, -5.36, 48.37], [-6.56, -3.81, 48.47], [-1.38, -2.97, 48.52], [-2.99, -0.39, 48.41], [-5.67, -2.95, 46.86], [-2.34, -1.82, 46.86], [-7.75, -0.62, 46.77], [-8.08, -2.48, 46.71], [-5.79, -0.95, 46.88], [-2.01, -5.94, 46.54], [-3.72, -3.47, 46.86], [-5.14, -0.14, 45.11], [-2.97, -4.66, 45.1], [-8.33, -3.44, 45.1], [-8.56, -5.34, 45.12], [-6.34, -3.82, 45.17], [-1.5, -3.04, 45.14], [-3.25, -0.68, 45.13], [-5.67, -3.02, 43.48], [-2.35, -1.83, 43.48], [-7.78, -0.6, 43.48], [-8.12, -2.49, 43.48], [-5.85, -1.02, 43.48], [-2.03, -5.85, 43.48], [-3.75, -3.5, 43.48], [-5.13, -0.18, 41.83], [-2.89, -4.67, 41.83], [-8.32, -3.44, 41.83], [-8.67, -5.33, 41.83], [-6.4, -3.86, 41.83], [-1.48, -3.01, 41.83], [-3.2, -0.66, 41.83], [-5.67, -3.02, 40.18], [-2.35, -1.83, 40.18], [-7.78, -0.6, 40.18], [-8.12, -2.49, 40.18], [-5.85, -1.02, 40.18], [-2.03, -5.85, 40.18], [-3.75, -3.5, 40.18], [-5.13, -0.18, 38.53], [-2.89, -4.67, 38.53], [-8.32, -3.44, 38.53], [-8.67, -5.33, 38.53], [-6.4, -3.86, 38.53], [-1.48, -3.01, 38.53], [-3.2, -0.66, 38.53], [-5.67, -3.02, 36.88], [-2.35, -1.83, 36.88], [-7.78, -0.6, 36.88], [-8.12, -2.49, 36.88], [-5.85, -1.02, 36.88], [-2.03, -5.85, 36.88], [-3.75, -3.5, 36.88], [-5.14, -0.14, 35.25], [-2.97, -4.67, 35.27], [-8.33, -3.44, 35.26], [-8.56, -5.34, 35.24], [-6.36, -3.82, 35.2], [-1.5, -3.04, 35.23], [-3.24, -0.68, 35.24], [-5.67, -2.96, 33.51], [-2.37, -1.82, 33.53], [-7.76, -0.62, 33.59], [-8.1, -2.48, 33.65], [-5.81, -0.95, 33.5], [-2.01, -5.94, 33.83], [-3.74, -3.49, 33.54], [-6.98, -11.22, 32.25], [-2.51, -4.74, 32.15], [-8.38, -3.58, 32.09], [-9.02, -5.34, 31.98], [-6.55, -3.8, 31.93], [-1.43, -2.97, 31.91], [-3.03, -0.43, 31.99]], "largest_force_eV_per_A": 0.053}, "notes_on_the_results": {"warnings": ["Ca₂AsI's bare levels, and so the dipole, are those of its partly filled plane, and may be far from a real surface's. So may the line-up, where the crystals hardly bond."]}, "run_times": ["structure search with the learned potential PET-MAD and D3 (226 atoms): 1,244 s on 16 vCPUs (AMD EPYC).", "r²SCAN+rVV10 potentials and edges of a bulk crystal in our DFT code, 2 runs (4 to 7 atoms): 7 to 8 s each on 16 vCPUs (AMD EPYC).", "HSE06 band edges of a bulk crystal in our DFT code, 2 runs (4 to 7 atoms): 9 to 10 s each on 16 vCPUs (AMD EPYC).", "r²SCAN+rVV10 relaxation of a slab in our DFT code, 3 runs (72 to 226 atoms): 128 to 833 s each on 16 vCPUs (Intel Xeon).", "r²SCAN+rVV10 single point of a slab in our DFT code, 3 runs (72 to 226 atoms): 213 to 645 s each on 16 vCPUs (Intel Xeon)."]}